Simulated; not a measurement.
{"series": "Adsorption of MoO2Cl2 on GaN(0001)", "what_changes": "how the surface is ended", "about": "These values are gathered from the members' own records, and the series may have further members that aren't given here. A pair of members is compared in the methods that have both. The methods disagree on it if two put it in opposite orders, each by more than any stated margin, and it's otherwise too close to tell if one is within that margin. Signs are counted likewise. A percentage is null where the mean size is within the margin. Agreement between methods doesn't show that they're right.", "quantities": [{"quantity": "adsorption energy, in eV", "methods_and_checks": ["Plane-wave PAW DFT, with one adsorbate in a periodic slab's cell. A learned potential proposed the poses, r²SCAN+rVV10 relaxed the best, and the other functionals took its lowest structure, which they relaxed again on metals and left as it was elsewhere, so another form may be lower in them. Each value is for the lowest structure found in which the adsorbate stays whole, counted from the clean slab and the free adsorbate, and is negative for binding. A member that reacted in every start, or in effect in its lowest structure, is missing. Reactions weren't searched for and no barrier was calculated, so a member with no remark on a lower product may be only metastable too. Members can also differ in their cell, as each one's coverage shows, and unlike surfaces in their slab's thickness and in how fully they're ended."], "members": [{"member": "GaN(0001), with three Cl for every four top Ga atoms", "note": "1.0 per nm²; Mo bonded to the surface's Cl at 2.57 Å; its class is unchecked against measurements; its own record has a doubt", "r²SCAN+rVV10": -0.71, "rev-vdW-DF2": -0.4, "RPBE-D3": -0.26, "HSE06-D3": -0.85, "ωB97M-V": -0.67}, {"member": "GaN(0001), with three F for every four top Ga atoms", "note": "1.0 per nm²; Mo bonded to the surface's F at 2.16 Å, with 3 Ga–F bonds of the slab opened; its class is unchecked against measurements", "r²SCAN+rVV10": -2.23, "rev-vdW-DF2": -1.71, "RPBE-D3": -1.6, "HSE06-D3": -2.23, "ωB97M-V": -1.99}, {"member": "GaN(0001), with H on three in four of the top Ga atoms", "note": "1.0 per nm²; Mo bonded to the surface's H at 1.93 Å; the search also met a lower product of a reaction, at -2.07 eV in r²SCAN+rVV10; its class is unchecked against measurements", "r²SCAN+rVV10": -1.82, "rev-vdW-DF2": -1.47, "RPBE-D3": -1.45, "HSE06-D3": -1.91, "ωB97M-V": -1.61}, {"member": "GaN(0001), with NH₂ on three in four of the top Ga atoms and NH₃ on the rest", "note": "1.0 per nm²; Mo bonded to the surface's N at 2.34 Å, hydrogen-bonded; its class is unchecked against measurements", "r²SCAN+rVV10": -0.68, "rev-vdW-DF2": -0.47, "RPBE-D3": -0.54, "HSE06-D3": -0.81, "ωB97M-V": -0.6}, {"member": "GaN(0001), with OH on three in four of the top Ga atoms and H₂O on the rest", "note": "1.0 per nm²; Mo bonded to the surface's O at 1.80 Å, hydrogen-bonded, with 1 Ga–O and 4 O–H bonds of the slab opened; counted from a metastable form of the clean slab; its class is unchecked against measurements", "r²SCAN+rVV10": -1.64, "rev-vdW-DF2": -1.15, "RPBE-D3": -0.86, "HSE06-D3": -1.64, "ωB97M-V": -1.47}], "agreement": {"margin": 0.05, "all methods": {"on_each_member's_sign": {"agree": 5, "disagree": 0}, "on_each_pair's_order": {"agree": 9, "disagree": 1}}, "rev-vdW-DF2 against r²SCAN+rVV10": {"on_each_member's_sign": {"agree": 5, "disagree": 0}, "on_each_pair's_order": {"agree": 9, "disagree": 0, "too_close_to_tell": 1}, "mean_difference": 0.376, "mean_absolute_difference_as_percent_of_the_mean_size": 26.6, "mean_absolute_difference_in_changes_between_members_as_percent_of_their_mean_size": 19.0}, "RPBE-D3 against r²SCAN+rVV10": {"on_each_member's_sign": {"agree": 5, "disagree": 0}, "on_each_pair's_order": {"agree": 9, "disagree": 0, "too_close_to_tell": 1}, "mean_difference": 0.474, "mean_absolute_difference_as_percent_of_the_mean_size": 33.5, "mean_absolute_difference_in_changes_between_members_as_percent_of_their_mean_size": 36.6}, "HSE06-D3 against r²SCAN+rVV10": {"on_each_member's_sign": {"agree": 5, "disagree": 0}, "on_each_pair's_order": {"agree": 9, "disagree": 0, "too_close_to_tell": 1}, "mean_difference": -0.072, "mean_absolute_difference_as_percent_of_the_mean_size": 5.1, "mean_absolute_difference_in_changes_between_members_as_percent_of_their_mean_size": 9.7}, "ωB97M-V against r²SCAN+rVV10": {"on_each_member's_sign": {"agree": 5, "disagree": 0}, "on_each_pair's_order": {"agree": 9, "disagree": 0, "too_close_to_tell": 1}, "mean_difference": 0.148, "mean_absolute_difference_as_percent_of_the_mean_size": 10.5, "mean_absolute_difference_in_changes_between_members_as_percent_of_their_mean_size": 12.6}}}]}